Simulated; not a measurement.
{"material": "amorphous Si₅₃Al₃₂Sc₁₅ oxynitride with 20% N", "family": "silicate, aluminate and oxynitride glasses", "design": {"Al": 32, "Mg": 0, "Sr": 0, "La": 0, "Y": 0, "Sc": 15, "Ta": 0, "Ti": 0, "nitrogen": 20}, "nominal_atomic_percent": {"Si": 20.35, "Al": 12.29, "Sc": 5.76, "O": 49.28, "N": 12.32}, "method": "One small cell of this glass, which a learned potential quenched from the melt. r²SCAN in the DFT code relaxed the atoms without spin, in a cell whose volume the potential had set, and HSE06 was run on the result. A gap lies between a cell's highest filled and lowest empty levels at Γ, so tail and defect states count. The formation energy is from the elements' crystals and O₂ and N₂ molecules, with no correction. The quench is many orders of magnitude faster than any real melt's, and the glass has no hydrogen or pores, so a deposited film may be denser or lighter. This composition may crystallise, unmix or lose nitrogen when it is really melted.", "check_against_measurements": "None of these values has been checked against measurements.", "atoms_in_the_cell": {"Al": 9, "N": 10, "O": 38, "Sc": 5, "Si": 16}, "shows_crystalline_order": false, "formation_energy_ev_per_atom": -2.633, "r2scan_gap_ev": 2.708, "hse06_gap_ev": 3.902, "relaxation": {"converged": true, "steps": 9, "energy_change_ev": -0.142, "largest_force_left_ev_per_angstrom": 0.027}, "structure_from_the_learned_potential": {"cubic_cell_side_angstrom": 9.947, "positions_angstrom": {"Al": [[5.667, 1.889, 7.425], [0.336, 5.044, 8.316], [5.574, 1.485, 2.427], [1.579, 7.435, 6.724], [1.388, 2.24, 1.565], [9.508, 8.861, 8.85], [6.977, 6.533, 7.809], [5.335, 8.084, 3.026], [9.776, 9.102, 2.065]], "N": [[8.4, 9.51, 3.221], [1.168, 8.67, 7.981], [7.872, 2.72, 9.904], [9.828, 1.073, 1.726], [7.771, 5.661, 6.279], [3.355, 9.309, 6.598], [5.749, 7.814, 7.193], [7.019, 3.074, 7.187], [7.27, 2.224, 2.516], [8.096, 8.052, 8.075]], "O": [[9.837, 5.165, 4.488], [4.38, 2.36, 3.462], [1.286, 8.421, 2.673], [3.049, 0.468, 9.238], [5.152, 6.912, 1.754], [0.38, 6.104, 6.883], [1.876, 4.08, 7.928], [0.756, 5.759, 9.862], [1.442, 3.164, 3.076], [3.957, 5.403, 9.836], [5.344, 9.869, 3.185], [8.505, 5.031, 8.708], [6.283, 0.404, 7.982], [9.382, 8.201, 0.62], [6.567, 6.27, 9.622], [6.65, 7.607, 4.026], [3.7, 8.165, 3.749], [1.998, 0.888, 4.286], [5.868, 4.27, 1.256], [2.363, 5.965, 2.697], [3.516, 4.194, 5.415], [6.035, 3.979, 4.827], [9.372, 0.653, 9.019], [1.85, 7.001, 4.982], [9.6, 3.208, 7.656], [3.18, 6.681, 7.286], [9.124, 7.672, 5.055], [5.606, 5.189, 7.27], [1.687, 1.375, 7.328], [4.398, 2.642, 8.499], [4.736, 1.862, 5.887], [2.909, 2.718, 0.801], [7.378, 9.525, 5.77], [5.067, 1.299, 0.798], [0.52, 2.951, 0.208], [1.204, 3.119, 5.588], [9.37, 1.854, 4.289], [8.359, 4.807, 1.695]], "Sc": [[2.238, 4.939, 0.9], [3.833, 0.285, 4.638], [8.644, 6.283, 0.441], [1.794, 4.883, 4.423], [3.838, 4.687, 7.832]], "Si": [[7.36, 3.56, 1.426], [4.636, 3.159, 4.843], [4.173, 7.941, 7.025], [0.997, 2.118, 4.309], [2.269, 7.457, 3.455], [3.883, 1.766, 9.809], [6.679, 4.443, 6.24], [5.394, 5.752, 0.679], [2.285, 9.903, 7.86], [8.1, 3.436, 8.38], [7.849, 8.571, 4.518], [8.543, 1.232, 3.021], [1.133, 2.825, 7.173], [9.176, 6.124, 5.578], [6.949, 9.049, 7.306], [9.291, 1.772, 0.188]]}}, "structure_relaxed_by_dft": {"cubic_cell_side_angstrom": 9.947, "positions_angstrom": {"Al": [[5.681, 1.868, 7.436], [0.345, 4.989, 8.314], [5.562, 1.48, 2.433], [1.572, 7.421, 6.73], [1.375, 2.266, 1.531], [9.515, 8.85, 8.867], [6.968, 6.542, 7.809], [5.342, 8.076, 3.055], [9.783, 9.102, 2.072]], "N": [[8.41, 9.512, 3.232], [1.178, 8.646, 8.003], [7.87, 2.708, 9.9], [9.825, 1.081, 1.71], [7.753, 5.685, 6.265], [3.377, 9.337, 6.623], [5.764, 7.814, 7.157], [7.018, 3.076, 7.175], [7.261, 2.226, 2.515], [8.091, 8.044, 8.121]], "O": [[9.811, 5.172, 4.457], [4.372, 2.358, 3.481], [1.295, 8.424, 2.695], [2.991, 0.524, 9.249], [5.152, 6.892, 1.782], [0.388, 6.071, 6.87], [1.884, 4.039, 7.898], [0.815, 5.749, 9.832], [1.432, 3.164, 3.061], [3.965, 5.412, 9.84], [5.329, 9.874, 3.213], [8.518, 5.026, 8.712], [6.28, 0.387, 8.011], [9.391, 8.196, 0.634], [6.56, 6.264, 9.627], [6.669, 7.617, 4.045], [3.709, 8.156, 3.79], [1.997, 0.877, 4.249], [5.858, 4.257, 1.255], [2.362, 5.97, 2.718], [3.525, 4.196, 5.446], [6.027, 3.985, 4.82], [9.367, 0.643, 8.999], [1.843, 6.986, 4.986], [9.599, 3.218, 7.649], [3.196, 6.695, 7.271], [9.135, 7.67, 5.066], [5.594, 5.173, 7.269], [1.627, 1.329, 7.283], [4.421, 2.657, 8.51], [4.756, 1.861, 5.89], [2.917, 2.779, 0.814], [7.406, 9.522, 5.803], [5.032, 1.285, 0.807], [0.529, 2.922, 0.152], [1.202, 3.102, 5.564], [9.363, 1.865, 4.277], [8.338, 4.84, 1.65]], "Sc": [[2.271, 4.995, 0.91], [3.845, 0.302, 4.656], [8.618, 6.307, 0.407], [1.763, 4.889, 4.443], [3.835, 4.709, 7.794]], "Si": [[7.357, 3.562, 1.419], [4.635, 3.161, 4.857], [4.193, 7.959, 7.026], [0.994, 2.106, 4.283], [2.275, 7.47, 3.479], [3.874, 1.799, 9.815], [6.683, 4.45, 6.222], [5.406, 5.746, 0.695], [2.279, 9.894, 7.86], [8.088, 3.435, 8.377], [7.861, 8.583, 4.541], [8.548, 1.231, 3.007], [1.13, 2.793, 7.149], [9.167, 6.124, 5.566], [6.968, 9.048, 7.329], [9.288, 1.76, 0.162]]}}, "run_times": ["a learned potential's quench at 7 K/ps in LAMMPS, 4 melts to a run, 4 runs (401 atoms): 3,861 to 4,899 s each on 4 vCPUs (AMD EPYC).", "a learned potential's quench of 6 small cells in LAMMPS (81 atoms): 202 s on 4 vCPUs (AMD EPYC).", "r²SCAN relaxation, 6 runs (78 to 81 atoms): 16 to 91 s each on 16 vCPUs (AMD EPYC, Intel Xeon).", "r²SCAN single point, 6 runs (78 to 81 atoms): 5 to 20 s each on 16 vCPUs (AMD EPYC, Intel Xeon).", "HSE06 single point, 6 runs (78 to 81 atoms): 11 to 37 s each on 16 vCPUs (AMD EPYC, Intel Xeon)."]}